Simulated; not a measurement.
{"film": "amorphous In–Ga oxide (In:Ga = 1:5)", "defect": "two H in an oxygen vacancy", "series": "Pairs of H in oxygen vacancies in amorphous In–Ga oxide (In:Ga = 1:5), from site to site", "method": "Plane-wave PAW DFT in our DFT code, at the one k-point (¼, ¼, ¼) and at the film's own fixed lattice. r²SCAN found the structures, with the middle of a smooth cutoff at 330 eV in the searches and then at 540 eV. HSE06, DD-PBE0 and HISS are single points at those structures, at 510 eV. DD-PBE0 has 1/ε∞ = 0.298 of exact exchange, by the film's calculated ε∞, and HISS is a double range-separated hybrid. An even number of electrons was relaxed without spin, and then tested for a lower magnetic state in r²SCAN, but in the hybrids only at saddles with a narrow gap. \"HSE06, relaxed\" is no single point, but has each structure converged again in HSE06. At each charge DFT relaxed starting structures about the site, and for a full shell that stayed there a learned potential proposed more. The lowest form at the site was taken, which needn't be the lowest in the cell. Where hops were searched, it then settled, step by step, into any lower minimum that it reaches with its electrons kept, either over less than 0.2 eV or, if that minimum is no hop away, by a way no higher than its lowest hop. Values are for the settled form unless they say otherwise. At charge 0 only forms with both H on metals were searched, and others may lie lower. At +2, which was searched less widely, the pair is H₂, or one H on metal with a hydroxyl near it. A hop moves an O or H by over 1.5 Å to another site, or changes what an H is bonded to. It keeps any trapped electrons at every minimum and saddle on its way, and in r²SCAN has a barrier back of at least 0.15 eV. Its barrier is r²SCAN's highest saddle over the start, with no zero-point energy or correction for images. Where it has several, those within 0.1 eV of that one were tested too, and some lower ones, as where its prefactor is large. Its rate adds the waiting time over any of them that lengthens the wait by a quarter or more in some method. An untested one may still be the slowest. A rate is along that one way, and counts no time in any minimum but the start. A hop's end may fall further. A single hop may be undone, so these aren't the activation energies of diffusion. Climbing-image nudged elastic bands (NEBs) ran towards the likeliest neighbouring minima. A saddle was sought at each hump, and any that converged was relaxed down both sides, until saddles, or NEBs with no hump, joined the two ends, or a few rounds had run. The lowest hops found are given, with each sort of end in turn. Rates are from harmonic transition-state theory with quantum modes and no thermal expansion, times Skodje and Truhlar's tunnelling factor for a parabolic barrier. A prefactor is one saddle's rate divided by exp(−barrier/kT), so it includes the zero-point energy, which the barrier leaves out. Every method's rate has r²SCAN's prefactor, in which any other mode within 15 cm⁻¹ of zero counts as 15. The modes are the whole cell's, at the lower cutoff. Structures and charges are r²SCAN's. In, Ga and Zn count as bonded to O within 2.65, 2.35 and 2.5 Å, and to H within 2.45, 2.2 and 2.25. A bond to O is broken or made if it passes that by 0.15 Å on both sides. Coordinates are in Å from the O, the vacant site, the H or the middle of two H.", "film's_making": "The film is modelled by 8 cubic, periodic and stoichiometric cells of 180 atoms, with no surface and no hydrogen of their own. A learned potential cooled each from a melt, at 10 K/ps from 1,900 to 700 K, at no pressure. r²SCAN relaxed the cells to zero pressure, though a cube keeps a shear stress of about 1 GPa, and aged them: it put a vacancy (neutral, and +2) or a proton at each O, or a hydride beside each metal atom, relaxed, undid that and relaxed again, and kept any form that was over 0.04 eV lower with no O–O or metal–metal bond. A wider search can still find lower ones. A sputtered or ALD film isn't made so, and its structure may differ.", "known_errors": "At 34 sites r²SCAN's search was repeated with twice the effort and another seed. Of their 50 lowest barriers, 37 stayed within 0.05 eV. The rest moved by a median of 24%, and three several-fold, mostly as the defect began in another form. At the full cutoff and with opposite finite differences, 12 hops' r²SCAN prefactors moved by 0.08 of a decade (root mean square; 20%), but the harmonic approximation itself wasn't tested. Converged again in cells eight times as large, in r²SCAN at the lower cutoff, 61 barriers moved by 0.10 eV (root mean square; 12% of their mean), and most where the defect rearranges the film widely. Nine more had saddles whose filled level lay over r²SCAN's conduction edge or within 0.3 eV of it, and at least four of those ionised. Even with their electrons kept at the defect, the nine fell by 25% on average (17% in HSE06 at those structures), and two by over 75%. At the same structures, 31 r²SCAN barriers differed in VASP by 0.05 eV (root mean square; 6%). Against the RPA at the same structures, 36 barriers of defects with H were on average 12% lower in r²SCAN, and 7 to 8% in HSE06 and DD-PBE0, while HISS's scattered by 12%. For 24 of bare vacancies, the root mean square difference was 5% in HSE06 and DD-PBE0, 10% in r²SCAN and 14% in HISS.", "lab_check": "We found no measured barrier or rate that is known to be this defect's, so these values are unchecked. Models of films' anneals and transistors' drift that were built on like calculations have missed their tests against measurements.", "cell": {"atoms": "In12 Ga60 O108", "side_Å": 12.98, "film's_density_g/cm³": 5.5}, "site": "cell 2, site 98 (Ga3), an O that was chosen at random, apart from its cell's others", "charges": [{"charge": "0", "start": {"vacant_O_site_in_the_perfect_film": {"its_metals_(and_how_many_O_each_has)": "Ga at 1.87 Å (4 O), Ga at 1.91 Å (5 O), Ga at 1.92 Å (5 O)", "Bader_charge_e": -1.3, "electron's_potential_energy_over_the_mean_at_O_eV": -0.03}, "hydrogen_is": "two H on metals", "hydrogen": [{"nearest_O_Å": 2.184, "its_metals": "Ga at 1.58 Å (4 O), Ga at 1.99 Å (4 O)", "other_H_Å": 2.088, "Bader_charge_e": -0.42}, {"nearest_O_Å": 2.53, "its_metals": "Ga at 1.53 Å (4 O)", "other_H_Å": 2.088, "Bader_charge_e": -0.4}]}, "search": "31 relaxations at neighbouring places, 25 NEBs and 24 saddles", "ionising": "It can give electrons to the conduction band, as it becomes H₂. In r²SCAN the lowest such way found has its top 1.24 eV over the start. That is only an upper bound, and has no rate, since the band lies well over its true edge at this k-point.", "hops": [{"hop": "from two H on metals to one H on metal and a hydroxyl", "saddles_on_the_way": 4, "H_moves_Å": [0.27, 2.23], "film's_change": {"furthest_move": "Ga by 1.58 Å", "move_over_0.5_Å": "2 Ga and 4 O", "bonds_broken": "3 Ga–O", "bonds_made": "1 In–O and 3 Ga–O"}, "saddle": {"its_unstable_mode_moves_most": "H", "hydrogen": [{"nearest_O_Å": 2.443, "its_metals": "Ga at 1.51 Å (4 O), Ga at 2.19 Å (3 O)", "other_H_Å": 1.839, "Bader_charge_e": -0.37}, {"nearest_O_Å": 1.337, "next_O_Å": 2.97, "between_those_O_Å": 3.26, "nearest_O's_metals": "Ga at 1.79 Å (4 O), Ga at 1.84 Å (5 O)", "its_metals": "Ga at 1.73 Å (3 O), Ga at 2.17 Å (4 O)", "other_H_Å": 1.839, "Bader_charge_e": 0.08}], "atoms_within_3.5_Å_of_the_moving_H_xyz": "H 0.00 0.00 0.00; O -1.14 0.45 -0.53; Ga 1.35 -0.80 0.73; H 0.49 -1.28 -1.22; Ga -0.61 2.08 0.00; Ga -2.60 -0.47 -1.17; Ga 2.41 1.65 -0.44; O -1.26 -0.04 2.68; O 1.09 -2.69 0.82; Ga 0.81 -1.18 -2.70; O 0.94 2.77 -0.92; O 1.69 -0.53 2.55; O 3.12 -0.12 -0.09; O 0.28 0.55 -3.15; O -1.94 -2.28 -1.32; O -0.56 2.88 1.69", "imaginary_wavenumber_cm⁻¹": 1076}, "end": {"hydrogen_is": "one H on metal and a hydroxyl", "hydrogen": [{"nearest_O_Å": 2.431, "its_metals": "Ga at 1.57 Å (4 O), Ga at 2.06 Å (3 O)", "other_H_Å": 1.457, "Bader_charge_e": -0.45}, {"nearest_O_Å": 0.979, "next_O_Å": 2.56, "between_those_O_Å": 2.91, "nearest_O's_metals": "Ga at 1.88 Å (4 O), Ga at 1.90 Å (5 O)", "other_H_Å": 1.457, "Bader_charge_e": 0.58}], "trapped_electrons": {"of_the_highest_filled_level": "Ga with 3 O has 16% (and gains 0.59 e), Ga with 4 O has 15% (and gains 0.48 e), Ga with 4 O has 6% (and gains 0.10 e)", "closest_of_those_metals": "Ga–Ga at 2.64 Å, against 3.30 in the perfect film"}}, "end_over_the_start_eV": {"r²SCAN": 0.36, "HSE06": 0.37, "DD-PBE0": 0.46, "HISS": 0.7, "HSE06, relaxed": 0.37}, "barrier_eV": {"r²SCAN": 1.02, "HSE06": 1.09, "DD-PBE0": 1.18, "HISS": 1.36, "HSE06, relaxed": 1.1}, "barrier's_range_across_methods": {"eV": 0.34, "percent_of_their_mean": 29}, "zero-point_change_eV": -0.12, "rates": {"100 °C": {"prefactor_THz": 230.0, "log10_of_the_rate_per_second": {"r²SCAN": 0.6, "HSE06": -0.4, "DD-PBE0": -1.6, "HISS": -4.0, "HSE06, relaxed": -0.5}, "range_in_decades": 4.5, "H's_rate_over_D's": 3.2}, "250 °C": {"prefactor_THz": 74.0, "log10_of_the_rate_per_second": {"r²SCAN": 4.0, "HSE06": 3.3, "DD-PBE0": 2.5, "HISS": 0.8, "HSE06, relaxed": 3.3}, "range_in_decades": 3.2, "H's_rate_over_D's": 2.1}, "400 °C": {"prefactor_THz": 46.0, "log10_of_the_rate_per_second": {"r²SCAN": 6.0, "HSE06": 5.5, "DD-PBE0": 4.8, "HISS": 3.5, "HSE06, relaxed": 5.4}, "range_in_decades": 2.5, "H's_rate_over_D's": 1.8}}}, {"hop": "H moves among the metals", "saddles_on_the_way": 1, "H_moves_Å": [3.21, 0.23], "film's_change": {"furthest_move": "O by 0.71 Å", "move_over_0.5_Å": "1 O", "bonds_made": "1 In–O"}, "saddle": {"its_unstable_mode_moves_most": "H", "hydrogen": [{"nearest_O_Å": 2.148, "its_metals": "Ga at 1.61 Å (4 O), In at 2.31 Å (6 O)", "other_H_Å": 3.782, "Bader_charge_e": -0.45}, {"nearest_O_Å": 2.457, "its_metals": "Ga at 1.63 Å (4 O), Ga at 1.93 Å (4 O)", "other_H_Å": 3.782, "Bader_charge_e": -0.44}], "atoms_within_3.5_Å_of_the_moving_H_xyz": "H 0.00 0.00 0.00; Ga 0.87 0.97 0.96; O -1.37 -0.13 -1.65; O 1.76 -0.75 1.09; In -1.95 -1.23 -0.01; O 0.16 2.37 -0.44; In 1.55 -1.88 -0.63; Ga -1.45 1.69 -1.26; O -2.35 0.90 0.56; O -0.28 -2.78 0.36; O -0.18 1.52 2.45; O 2.81 -0.28 -1.39; Ga -0.50 -0.97 -2.99; O 0.17 -2.59 -2.25; Ga 2.15 1.09 -2.52", "imaginary_wavenumber_cm⁻¹": 172}, "end": {"hydrogen_is": "two H on metals", "hydrogen": [{"nearest_O_Å": 2.325, "its_metals": "Ga at 1.62 Å (4 O), In at 2.30 Å (6 O)", "other_H_Å": 4.704, "Bader_charge_e": -0.45}, {"nearest_O_Å": 2.425, "its_metals": "Ga at 1.63 Å (4 O), Ga at 2.01 Å (4 O)", "other_H_Å": 4.704, "Bader_charge_e": -0.43}]}, "end_over_the_start_eV": {"r²SCAN": 0.49, "HSE06": 0.56, "DD-PBE0": 0.59, "HISS": 0.7, "HSE06, relaxed": 0.56}, "barrier_eV": {"r²SCAN": 1.05, "HSE06": 1.01, "DD-PBE0": 1.0, "HISS": 0.99, "HSE06, relaxed": 1.01}, "barrier's_range_across_methods": {"eV": 0.05, "percent_of_their_mean": 5}, "zero-point_change_eV": -0.01, "rates": {"100 °C": {"prefactor_THz": 8.9, "log10_of_the_rate_per_second": {"r²SCAN": -1.2, "HSE06": -0.7, "DD-PBE0": -0.5, "HISS": -0.5, "HSE06, relaxed": -0.8}, "range_in_decades": 0.7, "H's_rate_over_D's": 1.4}, "250 °C": {"prefactor_THz": 8.5, "log10_of_the_rate_per_second": {"r²SCAN": 2.8, "HSE06": 3.2, "DD-PBE0": 3.3, "HISS": 3.3, "HSE06, relaxed": 3.2}, "range_in_decades": 0.5, "H's_rate_over_D's": 1.3}, "400 °C": {"prefactor_THz": 8.1, "log10_of_the_rate_per_second": {"r²SCAN": 5.1, "HSE06": 5.3, "DD-PBE0": 5.4, "HISS": 5.5, "HSE06, relaxed": 5.3}, "range_in_decades": 0.4, "H's_rate_over_D's": 1.3}}}, {"hop": "from two H on metals to H₂", "saddles_on_the_way": 2, "H_moves_Å": [3.24, 1.11], "film's_change": {"furthest_move": "Ga by 1.17 Å", "move_over_0.5_Å": "3 Ga and 3 O", "bonds_broken": "4 Ga–O", "bonds_made": "1 In–O and 1 Ga–O"}, "saddle": {"its_unstable_mode_moves_most": "H", "hydrogen": [{"nearest_O_Å": 2.348, "its_metals": "Ga at 1.83 Å (3 O), Ga at 1.87 Å (4 O), Ga at 2.15 Å (4 O)", "other_H_Å": 0.957, "Bader_charge_e": -0.08}, {"nearest_O_Å": 2.16, "its_metals": "Ga at 1.60 Å (4 O)", "other_H_Å": 0.957, "Bader_charge_e": -0.25}], "atoms_within_3.5_Å_of_the_moving_H_xyz": "H 0.00 0.00 0.00; H 0.10 0.90 -0.30; Ga -0.81 -1.02 1.28; Ga -0.36 -1.31 -1.29; Ga 1.24 1.68 0.49; O -0.98 0.38 -2.10; O 2.27 0.11 0.66; O -2.29 0.30 0.80; O -0.17 -0.23 2.87; O 0.46 -2.92 -0.46; Ga -1.87 2.07 1.13; O -0.46 2.97 0.25; O 1.78 1.12 -2.32; O 1.09 -1.55 -2.51; O 1.22 2.24 2.26; Ga 0.18 1.28 -3.22", "imaginary_wavenumber_cm⁻¹": 386}, "end": {"hydrogen_is": "H₂", "hydrogen": [{"nearest_O_Å": 1.758, "its_metals": "Ga at 1.85 Å (4 O)", "other_H_Å": 0.772, "Bader_charge_e": 0.07}, {"nearest_O_Å": 1.962, "its_metals": "Ga at 1.81 Å (4 O)", "other_H_Å": 0.772, "Bader_charge_e": -0.05}], "trapped_electrons": {"of_the_highest_filled_level": "Ga with 3 O has 20% (and gains 0.65 e), Ga with 4 O has 17% (and gains 0.53 e)", "closest_of_those_metals": "Ga–Ga at 2.44 Å, against 3.08 in the perfect film"}}, "end_over_the_start_eV": {"r²SCAN": 1.06, "HSE06": 1.09, "DD-PBE0": 1.16, "HISS": 1.27, "HSE06, relaxed": 1.09}, "barrier_eV": {"r²SCAN": 1.35, "HSE06": 1.49, "DD-PBE0": 1.6, "HISS": 1.76, "HSE06, relaxed": 1.49}, "barrier's_range_across_methods": {"eV": 0.41, "percent_of_their_mean": 27}, "zero-point_change_eV": -0.08, "rates": {"100 °C": {"prefactor_THz": 85.0, "log10_of_the_rate_per_second": {"r²SCAN": -4.3, "HSE06": -6.2, "DD-PBE0": -7.7, "HISS": -9.9, "HSE06, relaxed": -6.2}, "range_in_decades": 5.6, "H's_rate_over_D's": 1.2}, "250 °C": {"prefactor_THz": 58.0, "log10_of_the_rate_per_second": {"r²SCAN": 0.8, "HSE06": -0.6, "DD-PBE0": -1.7, "HISS": -3.2, "HSE06, relaxed": -0.6}, "range_in_decades": 4.0, "H's_rate_over_D's": 1.2}, "400 °C": {"prefactor_THz": 49.0, "log10_of_the_rate_per_second": {"r²SCAN": 3.6, "HSE06": 2.5, "DD-PBE0": 1.7, "HISS": 0.5, "HSE06, relaxed": 2.5}, "range_in_decades": 3.1, "H's_rate_over_D's": 1.2}}}]}], "note_on_the_runs": "A run of rough relaxations has up to four, with the time of all and the steps of the longest.", "run_times": ["rough r²SCAN relaxations of a search, in our DFT code, 8 runs (181 atoms): 667 to 1,925 s each on 4 vCPUs (AMD EPYC, Intel Xeon).", "rough r²SCAN bands, with their saddles and descents, in our DFT code, 25 runs (181 atoms): 347 to 3,597 s each on 4 vCPUs (AMD EPYC, Intel Xeon).", "r²SCAN saddle search and single point, in our DFT code, 4 runs (181 atoms): 193 to 463 s each on 8 vCPUs (AMD EPYC).", "single points in HSE06, DD-PBE0, HISS, with the search for lower states, in our DFT code, 6 runs (181 atoms): 42 to 86 s each on one H100.", "HSE06 saddle search and single point, in our DFT code, 3 runs (181 atoms): 31 to 36 s each on one H100.", "r²SCAN relaxation and single point, in our DFT code, 3 runs (181 atoms): 163 to 387 s each on 8 vCPUs (AMD EPYC, Intel Xeon).", "HSE06 relaxation and single point, in our DFT code, 3 runs (181 atoms): 24 to 34 s each on one H100.", "the whole cell's rough r²SCAN force constants, by finite differences, in our DFT code, 4 runs (181 atoms): 205 to 226 s each on one H100."]}